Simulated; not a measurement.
{"material": "Pm-3m CsPbCl₃(100) on Fd-3m CoAl₂O₄(100)", "family": "junctions of semiconductors and insulators", "design": {"substrate": "CoAl2O4", "film": "CsPbCl3", "fit": 1}, "method": "One abrupt interface between two stoichiometric slabs in vacuum, at 0 K, with the film strained to the substrate. Indices are on the axes of each space group's standard setting. Each crystal was relaxed beforehand in r²SCAN+rVV10 in VASP. The learned potential PET-MAD ranked its faces and endings, and with D3 chose the arrangement, and but for magnetic metals and some other magnets set the film's thinning and inner displacements and each slab's far face, which DFT holds as they are. r²SCAN+rVV10 in our DFT code (PAW, 480 eV, dipole correction) relaxed up to 6 Å on each side of the interface, and the same atoms of each slab alone, for up to three pairs of endings. The values are those of the pair with the highest work of separation less the cost of its two cuts, which is the potential's less what the bare slabs gain in DFT. That pair's bare substrate is then looked up in a table, made once beforehand, of the slabs that this library's calculations relaxed for the same cut of that face. The lowest in the same cell and on the same k-mesh is taken, unless one on another mesh, or in a smaller cell that tiles this one, is clearly lower. Any with more paired anions is passed over. The table's slab is run as it stands, in this cell and on this k-mesh, and here it's 0.10 J/m² lower than the search's own. So the work of separation, the substrate's bare levels and the dipole are that slab's. The bare film is the search's own, and may not be its lowest. The field that carries the joined cell's band edges to the interface is still fitted with the search's own slab. Band edges are those of the unstrained bulk crystals in HSE06, plus any spin–orbit shift, lined up by the atoms' potentials in each slab's middle, and followed to the interface along any field there. The spin–orbit shifts of CsPbCl₃ are HSE06's own, on that build. They're how far the whole zone's edges move, against the mean potential, when the coupling is turned on.", "check_against_measurements": {"summary": "The valence offsets were compared with published measurements on 103 pairs, whatever face was measured, and the conduction offsets on 40, many of them derived from measured gaps. They were 0.91 and 0.93 eV off (root mean square). Half of the valence offsets were within 0.38 eV, but 19 missed by over 1 eV, and the worst by 3.9 eV. Sorted afterwards, those with a face that is said to be made neutral by a partly filled plane, or with a warning of a field, did no better than predicting no change, and those with a gap of over 6 eV were about 1.2 eV off. The work and the dipole are unchecked. About a fifth of the library was added after this comparison: most of its magnets, ordered alloys and semimetals, every crystal of over 24 atoms, and those with Pr, Nd or a noble gas.", "properties": {"valence offset": {"bar": "missed, with a mean error in a change of 0.92 eV, against a bar of 0.35 and 1.76 for predicting no change", "least_change_taken_as_resolved": "0.95 eV"}, "conduction offset": {"bar": "missed, with a mean error in a change of 0.70 eV, against a bar of 0.35 and 1.42 for predicting no change", "least_change_taken_as_resolved": "0.95 eV"}}}, "known_limit": "Our DFT code often warns that a k-mesh, which is shifted off Γ, lacks the crystal's symmetry. For 107 bulk crystals with that warning, the HSE06 gaps were within 0.1 eV of VASP's. Its effect on the slabs is untested.", "warnings": ["HSE06 can miss a magnet's gap by over 1 eV. It makes those of iron(III)'s and chromium(III)'s oxides too wide, and those of manganese(II)'s compounds too narrow.", "Nothing tests how far the two crystals would react in time, or whether this interface could be grown. Other faces, endings or oxygen contents can give very different values."], "caution": "Some of these results are doubtful; see the notes after them.", "substrate": {"formula": "CoAl2O4", "space_group": "Fd-3m", "lattice_lengths_A": [8.068, 8.068, 8.068], "face": "(100)", "cells_in_the_ending": 1, "outer_planes_before_relaxing": "AlO₂, Co at 1.1 Å, Al₂O₄ at 2.1 Å (the cut goes through a plane of Al₂O₄, and leaves it partly filled, with AlO₂)", "on_the_relaxed_bare_face": "each element's outermost atom lies at a depth of 0.0 Å for O, 0.6 Å for Al and 1.1 Å for Co", "space_group_note": "The group is that without the spins. The cell was relaxed in a magnetic order of lower symmetry.", "hse06_gap_eV": 5.09, "r2scan_rvv10_gap_without_spin_orbit_coupling_eV": 2.26, "spin_orbit_coupling_included": false, "bare_ionisation_energy_eV": null, "bare_electron_affinity_eV": null}, "film": {"formula": "CsPbCl3", "space_group": "Pm-3m", "lattice_lengths_A": [5.625, 5.625, 5.625], "face": "(100)", "cells_in_the_ending": 1, "outer_planes_before_relaxing": "PbCl₂, CsCl at 2.8 Å", "on_the_relaxed_bare_face": "each element's outermost atom lies at a depth of 0.0 Å for Pb, 0.3 Å for Cl and 2.6 Å for Cs", "note": "The lattice lengths are the unstrained crystal's, and the bare levels the strained film's.", "hse06_gap_eV": 1.34, "r2scan_rvv10_gap_without_spin_orbit_coupling_eV": 2.31, "spin_orbit_coupling_included": true, "bare_ionisation_energy_eV": 4.95, "bare_electron_affinity_eV": 3.61}, "fit": "1 cell of CsPbCl₃(100) on 1 of CoAl₂O₄(100), with [001] along [011], in 32.5 Å² and 83 atoms; the film is strained by +1.4% and +1.4% in the plane and −0.3% along its normal", "values": {"valence_offset_eV": null, "conduction_offset_eV": null, "work_of_separation_J_per_m2": null, "shortest_distance_across_A": null, "interface_dipole_eV": null, "alignment": null}, "standard_errors": {}, "definitions": {"valence_offset_eV": "The film's valence edge less the substrate's.", "conduction_offset_eV": "The film's conduction edge less the substrate's.", "work_of_separation_J_per_m2": "The energy to part the interface into two relaxed slabs, with the film still strained.", "shortest_distance_across_A": "The shortest distance between an atom of the substrate and one of the film.", "interface_dipole_eV": "How far joining raises the film's levels against the substrate's, from where a common vacuum level puts them."}, "search": ["CoAl₂O₄ ends, before relaxing and in one cell of its face, in AlO₂, Co at 1.1 Å, Al₂O₄ at 2.1 Å (the cut goes through a plane of Al₂O₄, and leaves it partly filled, with AlO₂)", "CsPbCl₃ ends, before relaxing and in one cell of its face, in PbCl₂, CsCl at 2.8 Å", "the potential has no spin, and was given Zn in place of Co"], "other_endings": null, "bonding": null, "magnetism": ["bulk CoAl₂O₄ is antiferromagnetic, with 2.6 µB on Co, which came lowest from 2 collinear starts in VASP's r²SCAN before it was relaxed, by 16 meV for each magnetic atom; longer and non-collinear orders weren't tried, and the real crystal's may differ", "in our DFT code's spheres, which differ from VASP's, its magnetic atoms nearest the interface have 2.4 µB on Co, against 2.4 µB on Co at the bare face; inside the slab they have 2.4 µB on Co", "CoAl₂O₄'s cells are counted as magnetic ones, and its slab's moments needn't cancel", "with spins started as in the bulk, the joined cell has 3.0 µB, and its parts 3.0"], "moments_of_the_structures_atoms_bohr_magnetons": [0.11, 0.0, 0.01, 2.35, -0.05, -0.06, -0.0, -0.0, 0.05, 0.07, -2.4, 0.06, 0.05, 0.0, 0.0, -0.06, -0.06, 2.42, -0.06, -0.06, 0.0, 0.0, 0.06, 0.06, -2.42, 0.06, 0.06, 0.0, 0.0, -0.06, -0.06, 2.42, -0.06, -0.06, 0.0, 0.0, 0.06, 0.06, -2.42, 0.06, 0.06, 0.0, 0.0, -0.06, -0.06, 2.42, -0.05, -0.05, 0.0, -0.0, 0.05, 0.06, -2.4, 0.04, 0.07, -0.0, -0.0, -0.05, -0.07, 2.43, -0.0, 0.0, 0.06, 0.0, -0.0, -0.0, 0.0, -0.0, 0.0, -0.0, -0.0, -0.0, -0.0, 0.0, -0.0, -0.0, 0.0, 0.0, 0.0, 0.0, 0.0, 0.0, 0.04], "structure": {"cell_A": [[5.705, 0.0, 0.0], [0.0, 5.705, 0.0], [0.0, 0.0, 53.76]], "symbols": "O Al O Co O O Al Al O O Co O O Al Al O O Co O O Al Al O O Co O O Al Al O O Co O O Al Al O O Co O O Al Al O O Co O O Al Al O O Co O O Al Al O O Co O Al O Cs Cl Pb Cl Cl Cs Cl Pb Cl Cl Cs Cl Pb Cl Cl Cs Cl Pb Cl Cl", "substrate_atoms": 63, "positions_from_the_learned_potential_A": [[1.22, 5.29, 7.07], [5.59, 4.46, 7.64], [4.21, 3.5, 7.56], [2.37, 5.66, 8.45], [0.08, 4.18, 9.42], [5.66, 1.71, 9.36], [1.32, 2.84, 9.7], [4.19, 2.88, 9.28], [2.76, 1.58, 9.49], [2.74, 4.11, 9.64], [5.69, 0.15, 10.49], [4.08, 2.84, 11.35], [1.58, 2.82, 11.49], [2.86, 4.28, 11.51], [2.87, 1.42, 11.51], [1.58, 0.01, 11.62], [4.12, 0.0, 11.61], [5.63, 2.85, 12.52], [2.85, 1.26, 13.4], [2.85, 4.44, 13.4], [4.28, 5.7, 13.52], [1.43, 5.7, 13.52], [0.0, 4.44, 13.64], [0.0, 1.26, 13.64], [2.85, 2.85, 14.53], [1.26, 5.7, 15.42], [4.44, 5.7, 15.42], [-0.0, 1.43, 15.54], [-0.0, 4.28, 15.54], [4.44, 2.85, 15.65], [1.26, 2.85, 15.65], [2.85, 5.7, 16.55], [5.7, 4.12, 17.44], [5.7, 1.59, 17.44], [1.43, 2.85, 17.55], [4.28, 2.85, 17.55], [2.85, 1.59, 17.67], [2.85, 4.12, 17.67], [-0.0, 5.7, 18.56], [4.12, 2.85, 19.45], [1.59, 2.85, 19.45], [2.85, 4.28, 19.57], [2.85, 1.43, 19.57], [1.59, 5.7, 19.69], [4.12, 5.7, 19.69], [0.01, 2.79, 20.56], [2.85, 1.27, 21.49], [2.85, 4.43, 21.48], [4.27, 0.01, 21.57], [1.44, 0.0, 21.58], [0.0, 4.43, 21.6], [0.01, 1.24, 21.74], [2.76, 2.85, 22.64], [1.27, 5.6, 23.58], [4.44, 5.63, 23.43], [0.01, 1.38, 23.71], [5.68, 4.19, 23.4], [4.37, 2.89, 23.8], [1.14, 2.85, 23.67], [2.93, 5.44, 24.66], [5.34, 1.36, 25.5], [4.23, 2.71, 25.68], [3.94, 4.41, 25.97], [1.66, 2.65, 46.13], [4.46, 5.48, 46.69], [4.5, 5.5, 43.94], [4.5, 2.65, 43.82], [1.65, 5.49, 43.82], [1.66, 2.65, 41.01], [4.51, 5.5, 41.01], [4.51, 5.5, 38.21], [4.51, 2.65, 38.21], [1.66, 5.5, 38.21], [1.66, 2.65, 35.41], [4.51, 5.5, 35.41], [4.51, 5.5, 32.6], [4.51, 2.65, 32.6], [1.66, 5.5, 32.6], [2.02, 2.64, 30.12], [3.93, 5.48, 29.8], [5.44, 5.6, 27.22], [5.0, 2.61, 28.13], [2.44, 1.54, 26.25]], "relaxed_positions_A": [[1.22, 5.29, 7.07], [5.59, 4.46, 7.64], [4.21, 3.5, 7.56], [2.37, 5.66, 8.45], [0.08, 4.18, 9.42], [5.66, 1.71, 9.36], [1.32, 2.84, 9.7], [4.19, 2.88, 9.28], [2.76, 1.58, 9.49], [2.74, 4.11, 9.64], [5.69, 0.15, 10.49], [4.08, 2.84, 11.35], [1.58, 2.82, 11.49], [2.86, 4.28, 11.51], [2.87, 1.42, 11.51], [1.58, 0.01, 11.62], [4.12, 0.0, 11.61], [5.63, 2.85, 12.52], [2.85, 1.26, 13.4], [2.85, 4.44, 13.4], [4.28, 5.7, 13.52], [1.43, 5.7, 13.52], [0.0, 4.44, 13.64], [0.0, 1.26, 13.64], [2.85, 2.85, 14.53], [1.26, 5.7, 15.42], [4.44, 5.7, 15.42], [0.0, 1.43, 15.54], [0.0, 4.28, 15.54], [4.44, 2.85, 15.65], [1.26, 2.85, 15.65], [2.85, 5.7, 16.55], [5.7, 4.12, 17.44], [5.7, 1.59, 17.44], [1.43, 2.85, 17.55], [4.28, 2.85, 17.55], [2.85, 1.59, 17.67], [2.85, 4.12, 17.67], [0.0, 5.7, 18.56], [4.12, 2.85, 19.45], [1.59, 2.85, 19.45], [2.85, 4.28, 19.57], [2.85, 1.43, 19.57], [1.59, 5.7, 19.69], [4.12, 5.7, 19.69], [0.0, 2.78, 20.57], [2.85, 1.27, 21.49], [2.85, 4.43, 21.47], [4.27, 0.01, 21.57], [1.44, -0.0, 21.59], [-0.0, 4.44, 21.61], [0.01, 1.23, 21.75], [2.77, 2.86, 22.67], [1.27, 5.6, 23.58], [4.43, 5.62, 23.44], [0.02, 1.37, 23.72], [5.68, 4.18, 23.41], [4.38, 2.88, 23.81], [1.14, 2.84, 23.67], [2.95, 5.46, 24.68], [5.34, 1.34, 25.5], [4.25, 2.7, 25.69], [3.97, 4.41, 25.97], [1.67, 2.65, 46.09], [4.47, 5.47, 46.66], [4.5, 5.5, 43.9], [4.5, 2.65, 43.78], [1.66, 5.49, 43.78], [1.66, 2.64, 40.98], [4.51, 5.5, 40.98], [4.51, 5.5, 38.17], [4.51, 2.64, 38.17], [1.66, 5.5, 38.17], [1.66, 2.64, 35.37], [4.51, 5.5, 35.37], [4.51, 5.5, 32.57], [4.51, 2.64, 32.57], [1.66, 5.5, 32.57], [2.02, 2.64, 30.13], [3.92, 5.48, 29.76], [5.46, 5.59, 27.24], [5.01, 2.6, 28.13], [2.44, 1.53, 26.24]], "largest_force_eV_per_A": 0.025}, "notes_on_the_results": {"warnings": ["CoAl₂O₄'s bare levels, and so the dipole, are those of its partly filled plane, and may be far from a real surface's. So may the line-up, where the crystals hardly bond.", "The slab of CsPbCl₃ carries a field. The values are less sure for that.", "The joined cell has rearranged, moving an atom of Cl in CsPbCl₃ by 2.0 Å, and another search could end elsewhere.", "Alone, the slab of CoAl₂O₄ has rearranged, moving an atom of O by 1.2 Å. Its bare levels are that slab's, and the work is measured against it.", "The method joins the film to the table's slab again only where under 0.5 J/m² of work is left, so this joined cell is the search's own, and may not be the lowest. A lower one would have a higher work, and could have another line-up and dipole.", "The comparison with measurements had each search's own bare slabs and joined cell, so it doesn't test a work that is found this way.", "The comparison with measurements had no search of the whole zone, and took every spin–orbit shift from r²SCAN, so it doesn't test how the edges of CsPbCl₃ are found here."], "why_null": "Values of bare_ionisation_energy_eV, bare_electron_affinity_eV, interface_dipole_eV, valence_offset_eV, conduction_offset_eV, work_of_separation_J_per_m2, shortest_distance_across_A, alignment, other_endings and bonding that aren't known to be sound are left out."}, "run_times": ["structure search with the learned potential PET-MAD and D3 (83 atoms): 292 s on 16 vCPUs (AMD EPYC).", "r²SCAN+rVV10 potentials and edges of a bulk crystal in our DFT code, 2 runs (5 to 14 atoms): 5 to 10 s each on 16 vCPUs (AMD EPYC).", "HSE06 band edges of a bulk crystal in our DFT code, 2 runs (5 to 14 atoms): 9 to 35 s each on 16 vCPUs (AMD EPYC).", "r²SCAN+rVV10 relaxation of a slab in our DFT code, 7 runs (20 to 83 atoms): 28 to 625 s each on 16 vCPUs (AMD EPYC).", "r²SCAN+rVV10 single point of a slab in our DFT code, 7 runs (20 to 83 atoms): 9 to 363 s each on 16 vCPUs (AMD EPYC, Intel Xeon).", "r²SCAN+rVV10 single point of the table's slab in our DFT code (63 atoms): 61 s on 16 vCPUs (AMD EPYC).", "HSE06 band edges of CoAl₂O₄, at listed points and over the zone, in our DFT code (14 atoms): 37 s on 16 vCPUs (AMD EPYC).", "HSE06 band edges of CsPbCl₃, at listed points and over the zone, in our DFT code (5 atoms): 10 s on 16 vCPUs (AMD EPYC).", "HSE06 band edges of CsPbCl₃ over the zone, without and with spin–orbit coupling, each started from r²SCAN, in our DFT code (5 atoms): 109 s on 16 vCPUs (Intel Xeon)."]}